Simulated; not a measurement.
{"material": "amorphous Si₅₁Al₄₄Ti₅ oxide", "family": "silicate, aluminate and oxynitride glasses", "design": {"Al": 44, "Mg": 0, "Sr": 0, "La": 0, "Y": 0, "Sc": 0, "Ta": 0, "Ti": 5, "nitrogen": 0}, "nominal_atomic_percent": {"Si": 18.34, "Al": 15.83, "Ti": 1.8, "O": 64.03}, "method": "One small cell of this glass, which a learned potential quenched from the melt. r²SCAN in the DFT code relaxed the atoms without spin, in a cell whose volume the potential had set, and HSE06 was run on the result. A gap lies between a cell's highest filled and lowest empty levels at Γ, so tail and defect states count. The formation energy is from the elements' crystals and O₂ and N₂ molecules, with no correction. The quench is many orders of magnitude faster than any real melt's, and the glass has no hydrogen or pores, so a deposited film may be denser or lighter. This composition may crystallise or unmix when it is really melted.", "check_against_measurements": "None of these values has been checked against measurements.", "atoms_in_the_cell": {"Al": 14, "O": 53, "Si": 15, "Ti": 1}, "shows_crystalline_order": false, "formation_energy_ev_per_atom": -2.99, "r2scan_gap_ev": 3.394, "hse06_gap_ev": 4.795, "relaxation": {"converged": true, "steps": 5, "energy_change_ev": -0.097, "largest_force_left_ev_per_angstrom": 0.044}, "structure_from_the_learned_potential": {"cubic_cell_side_angstrom": 10.444, "positions_angstrom": {"Al": [[2.21, 10.033, 9.88], [8.469, 7.598, 0.114], [7.281, 0.655, 2.342], [5.694, 1.151, 6.533], [5.848, 3.397, 8.988], [8.532, 2.144, 7.681], [6.83, 3.975, 2.404], [5.26, 6.228, 6.169], [8.274, 9.956, 6.132], [9.349, 6.12, 2.721], [7.505, 5.434, 8.326], [5.439, 6.122, 0.298], [1.697, 8.947, 7.319], [9.257, 3.102, 2.276]], "O": [[9.665, 2.794, 3.938], [5.162, 10.049, 6.901], [4.416, 8.737, 1.411], [7.713, 8.429, 5.539], [7.582, 2.391, 2.08], [3.438, 0.084, 3.936], [6.628, 7.561, 0.536], [7.09, 6.046, 6.622], [1.622, 6.172, 5.073], [5.817, 3.927, 3.831], [8.936, 9.381, 7.613], [5.949, 5.177, 9.297], [8.96, 10.434, 2.233], [5.486, 9.049, 9.322], [5.069, 2.515, 7.593], [1.781, 9.471, 5.695], [10.313, 2.917, 0.969], [3.769, 6.585, 0.291], [9.338, 9.152, 10.191], [2.554, 7.244, 2.658], [2.495, 2.798, 6.786], [3.244, 4.901, 3.384], [9.399, 7.582, 1.661], [0.832, 9.948, 8.545], [8.477, 6.38, 9.351], [0.808, 4.735, 7.207], [1.292, 1.363, 4.656], [0.552, 5.524, 2.84], [3.116, 9.283, 8.358], [8.435, 4.701, 2.119], [9.12, 1.148, 8.961], [5.139, 2.767, 10.415], [4.315, 1.93, 2.306], [7.569, 3.555, 8.254], [4.579, 2.011, 5.275], [2.494, 2.78, 0.606], [8.341, 6.35, 4.109], [10.161, 2.43, 6.624], [6.136, 0.622, 3.731], [5.592, 5.258, 1.861], [4.742, 7.476, 7.244], [4.413, 4.686, 6.395], [3.597, 0.572, 10.387], [9.353, 0.386, 5.115], [6.548, 10.231, 1.035], [1.367, 7.285, 7.443], [1.913, 8.624, 0.499], [1.037, 9.665, 3.063], [9.617, 6.519, 6.302], [0.949, 2.681, 8.96], [5.152, 6.435, 4.434], [0.909, 0.601, 0.361], [7.431, 1.138, 6.671]], "Si": [[0.757, 6.195, 6.467], [5.723, 9.011, 0.475], [4.022, 3.161, 6.433], [1.96, 5.952, 3.479], [1.026, 2.245, 0.124], [1.87, 10.296, 4.333], [1.048, 3.182, 7.445], [3.106, 7.755, 1.208], [8.202, 6.907, 5.591], [4.672, 8.921, 7.92], [4.86, 5.196, 3.454], [9.644, 10.07, 8.856], [10.196, 1.722, 4.982], [4.615, 1.15, 3.703], [3.914, 1.965, 0.689]], "Ti": [[10.31, 9.512, 1.64]]}}, "structure_relaxed_by_dft": {"cubic_cell_side_angstrom": 10.444, "positions_angstrom": {"Al": [[2.21, 10.021, 9.894], [8.484, 7.599, 0.104], [7.276, 0.663, 2.317], [5.704, 1.143, 6.538], [5.86, 3.398, 8.998], [8.543, 2.129, 7.694], [6.832, 3.987, 2.431], [5.252, 6.241, 6.141], [8.291, 9.926, 6.144], [9.349, 6.139, 2.729], [7.511, 5.449, 8.324], [5.442, 6.127, 0.307], [1.688, 8.94, 7.325], [9.262, 3.129, 2.272]], "O": [[9.638, 2.807, 3.946], [5.161, 10.045, 6.897], [4.428, 8.761, 1.427], [7.701, 8.421, 5.544], [7.581, 2.403, 2.081], [3.418, 0.065, 3.927], [6.631, 7.562, 0.524], [7.082, 6.038, 6.615], [1.628, 6.182, 5.073], [5.8, 3.922, 3.835], [8.97, 9.363, 7.613], [5.963, 5.17, 9.3], [8.97, 0.019, 2.245], [5.49, 9.047, 9.317], [5.079, 2.516, 7.592], [1.748, 9.458, 5.692], [10.312, 2.944, 0.961], [3.783, 6.607, 0.306], [9.321, 9.17, 10.206], [2.564, 7.245, 2.668], [2.501, 2.791, 6.79], [3.235, 4.892, 3.373], [9.391, 7.594, 1.662], [0.837, 9.953, 8.561], [8.496, 6.389, 9.333], [0.81, 4.735, 7.191], [1.281, 1.373, 4.632], [0.543, 5.528, 2.846], [3.114, 9.264, 8.357], [8.432, 4.719, 2.108], [9.111, 1.138, 8.975], [5.143, 2.752, 10.412], [4.311, 1.894, 2.287], [7.58, 3.552, 8.255], [4.585, 1.992, 5.276], [2.497, 2.79, 0.603], [8.328, 6.344, 4.109], [10.166, 2.419, 6.627], [6.124, 0.611, 3.711], [5.602, 5.252, 1.866], [4.752, 7.47, 7.241], [4.412, 4.679, 6.365], [3.597, 0.569, 10.374], [9.354, 0.38, 5.118], [6.559, 10.245, 1.002], [1.369, 7.277, 7.456], [1.926, 8.627, 0.523], [0.994, 9.668, 3.081], [9.617, 6.522, 6.303], [0.962, 2.684, 8.961], [5.142, 6.431, 4.412], [0.92, 0.615, 0.385], [7.441, 1.126, 6.684]], "Si": [[0.761, 6.208, 6.463], [5.722, 9.011, 0.478], [4.034, 3.153, 6.426], [1.957, 5.954, 3.48], [1.025, 2.258, 0.138], [1.85, 10.297, 4.342], [1.056, 3.186, 7.441], [3.12, 7.77, 1.227], [8.205, 6.898, 5.592], [4.665, 8.914, 7.928], [4.844, 5.185, 3.448], [9.648, 10.06, 8.865], [10.184, 1.722, 4.969], [4.599, 1.129, 3.684], [3.902, 1.956, 0.678]], "Ti": [[10.306, 9.527, 1.643]]}}, "run_times": ["a learned potential's quench at 7 K/ps in LAMMPS, 4 melts to a run, 4 runs (398 to 403 atoms): 3,214 to 5,199 s each on 4 vCPUs (AMD EPYC).", "a learned potential's quench of 6 small cells in LAMMPS (78 atoms): 194 s on 4 vCPUs (AMD EPYC).", "r²SCAN relaxation, 6 runs (78 to 83 atoms): 30 to 86 s each on 16 vCPUs (Intel Xeon).", "r²SCAN single point, 6 runs (78 to 83 atoms): 7 to 13 s each on 16 vCPUs (Intel Xeon).", "HSE06 single point, 6 runs (78 to 83 atoms): 20 to 48 s each on 16 vCPUs (Intel Xeon)."]}